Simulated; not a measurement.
{"property": "local vibrational modes of a defect", "host": "α-Al₂O₃", "formula": "Al2O3", "defect": "Zr on a site of Al paired with an interstitial H", "symbol": "Zr_Al–H_i", "charge": "0", "space_group_of_the_host": "R-3c", "series": ["Local modes of an interstitial H paired with another defect, in α-Al₂O₃", "Local modes of Zr_Al–H_i in α-Al₂O₃, by charge", "Local modes of Zr_Al–H_i(0) across hosts"], "method": "Every value is calculated by DFT, and not measured, in the plane-wave PAW program VASP 6.6.1, and is in the meta-GGA r²SCAN unless it's under another method's name. The cell has 80 sites, on the lattice of r²SCAN in our DFT code, with one mean-value k-point, a cutoff of 500 eV and the PAW files Al, H_GW, O_GW_new and Zr_sv_GW. Each run began with a rough one in PBEsol. The form and spin that it starts from were the lowest at this charge in HSE06, in a search of many sites, shapes and spins in our DFT code, on an earlier build, in which this charge is stable for some Fermi levels. That leaves out states whose carrier spreads into the host's bands. Such a search misses a lower form in about 4% of cases. r²SCAN relaxed that start, and moved the light atom (H#1) by ±0.02 Å along three axes. The other force constants began as the perfect supercell's in r²SCAN, with guessed springs for new bonds. Those that a local mode needs were then calculated, by further moves along it, until at least 95% of it lay along calculated moves. That analysis is by our own code. To compare methods, the screened hybrid HSE06 and the GGAs PBEsol and RPBE were each set to relax the defect in that cell, and to move it there along the highest of those modes, up to three (only the highest of a degenerate set), allowing for a small change in their shape. All keep that one lattice. Each method's own would change its values. There is no dispersion term, spin–orbit coupling, temperature or zero-point expansion of the lattice.", "lab_check": "For modes of H, r²SCAN passed a check against 43 measured lines, mostly stretches, in Si, Ge, III–V and II–VI compounds and oxides. Taking the anharmonic fundamental where one is given, it was 3.3% off on average and 12% at worst, and its changes between defects in one host were 15% off, with the right sign in all 61 that were over 3%. Ten of those stretches have only a harmonic value, which was 5% too high on average. With the same anharmonic shifts, HSE06 was about 4% off (mostly too high), PBEsol 6% (mostly too low) and RPBE 3%. Over both H and heavier atoms, 45 isotope shifts were 4.6% off. Most of the measured lines were read in abstracts, reviews and tables, and no mode in a gap of the host's bands was among them.", "known_error": "In 95 defects in oxides, nitrides and other crystals with wide gaps, a cell of about twice this size changed local modes by 0.5% on average and 2.6% at most, but for one that relaxed otherwise. A 2×2×2 k-mesh changed those of about 120 defects by 0.2% on average and 3% at most. Harder PAW files at 950 eV changed 115 defects' modes by 0.5% on average and 7% at most. Moving every atom changed three defects' by at most 0.2%. A mode near a band's edge can count as local in one cell and not in another, and one can be missed if it's weakly localised, above all in a gap, or if it lies mostly on a displaced neighbour. Under 1,000 cm⁻¹ HSE06's values, which come from its forces, are now and then rough. ", "definitions": "A local mode here lies outside the perfect crystal's phonon bands (over 1% above their top, or in a gap and 2.5% clear of them), and has at least 30% of its kinetic energy on the light atoms and their neighbours. The defect's other atoms may have modes of their own, which are given apart, and only where they were calculated and lie over 2% above the bands. The point group is that of the atoms within about 3 Å of the defect, to 0.05 Å. Modes that it makes degenerate are given as one, at their mean, since the cell's shape and its k-points can split them, and can lower the point group too. Wavenumbers are harmonic unless they're called anharmonic, and are for each element's commonest isotope. Whether a mode shows in infrared absorption or Raman scattering isn't calculated. A light atom's force constants and own wavenumbers are with every other atom held, along its three principal axes, and aren't lines of a spectrum. Its quartiles are those of the wavenumbers among which its kinetic energy along that axis is shared once all atoms move. Inside the host's bands these are rough, since they rest mostly on the perfect crystal's force constants, and are no sharp lines. A small v is a vacancy.", "structure_in_r²SCAN": {"shape": "One H lies between the sites, with 1 Zr at 1.73 Å, 1 Al at 1.78 Å and 3 O at 2.08 to 2.09 Å. One Zr lies on a 6-fold site of Al, with 1 H at 1.73 Å and 6 O at 2.02 to 2.19 Å. Those two atoms are 1.73 Å apart.", "point_group": "C3", "atoms_Å": {"H#1": "0.000 0.000 0.000", "Zr#2": "-0.003 -0.004 1.727", "Al#3": "-0.002 -0.003 -1.780", "O#4": "-0.790 1.569 -1.120", "O#5": "1.754 -0.109 -1.119", "O#6": "-0.970 -1.471 -1.119"}, "largest_force_left_eV/Å": 0.007}, "electrons_in_r²SCAN": {"net_spin_μB": 0, "least_gap_within_one_spin_at_the_k_point_eV": 4.17, "energies_of_other_net_spins_above_it_unrelaxed_eV": {"2 μB": 4.11}}, "top_of_the_host's_phonon_bands_in_r²SCAN": "877 cm⁻¹, from the force constants of a perfect cell of 190 sites. Those lack the long-range field of the longest longitudinal optical waves, which may lie higher, or in a gap. Without that field a gap among the optical bands can also close, and a mode in it then isn't listed.", "local_modes": [{"r²SCAN_wavenumber_cm⁻¹": 2308, "degeneracy": 1, "lies": "163% above the host's phonon bands", "motion": "It mainly stretches Zr#2–H#1.", "shares_of_its_kinetic_energy": {"H#1": 0.99}, "moves_for_a_longest_of_1": {"H#1": "0.00 0.00 -1.00"}, "changes_of_bonds_with_those_moves": {"H#1–Zr#2": 1.01, "H#1–Al#3": -1.0, "H#1–O#4": -0.55, "H#1–O#5": -0.55, "H#1–O#6": -0.55}, "direction_of_H#1's_move": "0° from the c axis", "isotopes_in_r²SCAN": [{"change": "D in place of H at H#1", "wavenumber_cm⁻¹": 1644, "shift_cm⁻¹": -663.4, "ratio_of_H's_to_D's": 1.403}], "by_method_cm⁻¹": {"r²SCAN": 2308, "HSE06": 2301, "PBEsol": 2265, "RPBE": 2283}, "methods'_range_as_%_of_their_mean": 1.9}, {"r²SCAN_wavenumber_cm⁻¹": 1209, "degeneracy": 2, "split_in_this_cell_into_cm⁻¹": [1210, 1207], "lies": "38% above the host's phonon bands", "shares_of_its_kinetic_energy": {"H#1": 0.93}, "isotopes_in_r²SCAN": [{"change": "D in place of H at H#1", "wavenumber_cm⁻¹": 892, "shift_cm⁻¹": -317.0, "ratio_of_H's_to_D's": 1.356}], "by_method_cm⁻¹": {"r²SCAN": 1210, "HSE06": 1187, "PBEsol": 1132, "RPBE": 1158}, "methods'_range_as_%_of_their_mean": 6.6}], "light_atoms_in_r²SCAN": [{"atom": "H#1", "neighbours_Å": {"Zr#2": 1.727, "Al#3": 1.78, "O#4": 2.084, "O#5": 2.084, "O#6": 2.087}, "principal_axes": [{"axis": "0.00 0.00 1.00", "force_constant_eV/Å²": 19.5, "own_wavenumber_cm⁻¹": 2292, "quartiles_cm⁻¹": [2310, 2310, 2310]}, {"axis": "0.73 0.68 0.00", "force_constant_eV/Å²": 5.12, "own_wavenumber_cm⁻¹": 1175, "quartiles_cm⁻¹": [1210, 1210, 1210]}, {"axis": "-0.68 0.73 0.00", "force_constant_eV/Å²": 5.08, "own_wavenumber_cm⁻¹": 1171, "quartiles_cm⁻¹": [1210, 1210, 1210]}], "harmonic_zero_point_energy_saved_by_D_meV": 83}], "bonds_by_method_Å": {"H#1–Zr#2": {"r²SCAN": 1.727, "HSE06": 1.725, "PBEsol": 1.737, "RPBE": 1.731}}, "host_crystal": {"primitive_cell_Å": ["-4.7596 0.0000 0.0000", "2.3798 -4.1219 0.0000", "-2.3798 1.3740 4.3321"], "supercell_matrices": {"80 sites": [[-2, -2, 0], [-2, 0, 0], [0, 0, -2]]}}, "run_times": ["r²SCAN relaxation, force constants and local modes, in VASP, in the small cell (81 atoms): 891 s on 16 vCPUs (AMD EPYC).", "HSE06 relaxation and displacements, in VASP, in the small cell (81 atoms): 1,792 s on 16 vCPUs (AMD EPYC).", "PBEsol relaxation and displacements, in VASP, in the small cell (81 atoms): 279 s on 16 vCPUs (AMD EPYC).", "RPBE relaxation and displacements, in VASP, in the small cell (81 atoms): 203 s on 16 vCPUs (AMD EPYC).", "r²SCAN single point at another spin, in VASP, in the small cell (81 atoms): 172 s on 16 vCPUs (AMD EPYC)."]}